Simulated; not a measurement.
{"reaction": "Ta(CH3O)2(CH3)Cl2 + CH3OH → Ta(CH3O)3Cl2 + CH4", "what": "Protolysis in the gas: the CH3O of CH3OH takes the place of CH3 on Ta, and that leaves with its H.", "about": "One reaction of two uncharged molecules in the gas. The first is a precursor for atomic layer or chemical vapour deposition, a fragment of one or the product of its earlier exchanges, and the other a co-reactant, etchant, by-product or radical that it may meet. Such reactions run where doses overlap, and are only analogues of those on a surface. The reaction was listed by rule, so the same pair may react faster in another way, and its molecules may never have been made. Each is taken as a monomer, though some, such as BH3 and many of Al's, dimerise. Formulas show which atoms are joined, and no multiple bonds.", "method": {"program": "PySCF 2.15.1, in Gaussian basis sets with density fitting. Elements beyond Kr have scalar-relativistic core potentials, and lighter ones no relativity.", "search": "The learned potential OrbMol-v2 searched each molecule's shapes, conformers and spins. It sought the path from random guesses with the bonds half made, and by drawing the free molecules together, and followed each saddle down on both sides. Isomers of one complex are taken to interconvert freely.", "structures": "The lowest few forms of each molecule and the lowest path's saddles were relaxed in ωB97X-D3(BJ), in def2-TZVP with def2-SVP on C and H. So were that path's intermediates, and the reactants' complex and the deepest one where the potential binds them by over 34 kJ/mol, in one whole spin. That functional also gave the harmonic vibrations (by finite differences), the dipoles, the Mayer bond orders and the Hirshfeld charges, whose free atoms are spherical, spin-restricted Hartree–Fock ones.", "energies": "Single points on those structures in def2-TZVPD, with no counterpoise correction. ωB97M-V is the main method, and each molecule has the spin that is lowest in it. Open shells are unrestricted, and so is a singlet saddle, pair's complex or molecule with a partly filled d shell, where ωB97X-D3(BJ) finds that lower. Those states were tested for stability only in that functional, from which the others start. The d⁰ molecules of Cr, Ru and Os were tested too, unless a doubt says otherwise, but are taken as open shells only where all four functionals prefer that by 8 kJ/mol or more, since exact exchange favours it. Other singlet molecules are restricted and untested. r²SCAN has no exact exchange, and usually puts barriers too low. Spin–orbit coupling is left out, but for the levels of free O, OH and halogen atoms, which are from separate first-order PBE0 runs in our DFT code.", "CCSD(T)": "On restricted Hartree–Fock orbitals with a frozen core, in def2-TZVPP, plus MP2's change on going to def2-QZVPP. It isn't extrapolated to a complete basis. Transition metals' outer s and p shells, and the d shells of Ga to Br and In to I, are correlated in these valence bases with no counterpoise correction, which overbinds their saddles and complexes (by up to 26 kJ/mol, or 39%, in a few tests in MP2).", "thermal_terms": "Ideal gases at 1 bar, of rigid rotors with unscaled harmonic vibrations, each in one conformer. The entropy of modes under about 100 cm⁻¹ is damped by Grimme's formula. All the methods share these terms.", "rates": "Transition-state theory from the free reactants over each saddle, with Eckart's tunnelling. That is in series with their meeting, as hard spheres 5 Å across, and with the products' parting, by detailed balance with such a meeting (or for a single product, with its falling apart at kT/h). They're forward rates, in the limit of high pressure, with any complex in a steady state. An error of 10 kJ/mol changes one eightfold at 300 °C. The shared entropies' error can be tenfold too, and isn't in the spread."}, "known_errors": ["Against measurements on small molecules, ωB97M-V missed three of our five marks. Its reaction enthalpies are off by 7 kJ/mol on average (8%) in 27 cases with no transition metal, which passed, and by 20 (24%) in 14 with one, which missed. Its 16 rates of abstraction are off threefold on average, which passed. Its 12 other rates are off twentyfold, and their changes between like cases by 106%, which missed. The worst are its only two of transition metals: Ti(NMe2)4 with NH3 is ten million times too slow, for no known reason, and Fe(CO)4 with H2, which changes spin, 20,000 times too fast. Its 20 activation energies are off by 7 kJ/mol (42%), which missed. In that order CCSD(T), which lacks that Ti case, is off by 6%, 16%, elevenfold, eightfold and 21%. Four more cases have no calculated rate. Nearly all the rates are of silanes and germanes, and none is of Mo, W, Ru, Rh or Ir, nor of an exchange between centres, a silylation, an addition to an oxo or a transfer of O.", "In 47 random cases with a rate, most of them small, a separate search from other random starts gave one over ten times higher in 1 (2%), by 300,000 times, and over ten times lower in 2.", "DFT refines only the potential's lowest saddle for a stage, unless that fails. "], "molecules": {"Ta(CH3O)2(CH3)Cl2": {"spin": "singlet", "reacting_bonds": ["Ta–C 2.13 Å, order 1.10"], "charges_e": ["Ta +0.71"], "dipole_D": 1.56, "symmetry_number": 1}, "CH3OH": {"spin": "singlet", "reacting_bonds": ["H–O 0.96 Å, order 0.98"], "dipole_D": 1.78, "symmetry_number": 1}, "Ta(CH3O)3Cl2": {"spin": "singlet", "reacting_bonds": ["Ta–O 1.86 Å, order 1.19"], "charges_e": ["Ta +0.79"], "dipole_D": 1.98, "symmetry_number": 3}, "CH4": {"spin": "singlet", "reacting_bonds": ["H–C 1.10 Å, order 1.00"], "dipole_D": 0.0, "symmetry_number": 12}}, "reaction_enthalpy_at_298_K_kJ_mol": {"ωB97M-V": -153.5, "PW6B95-D3(BJ)": -154.1, "PBE0-D3(BJ)": -146.3, "r²SCAN-D4": -155.2, "CCSD(T)": -156.2, "range": "9.9 kJ/mol, 6% of their mean size", "signs": "agree"}, "of_which_zero_point_kJ_mol": -0.5, "reaction_entropy_at_298_K_J_mol_K": -32.6, "ωB97M-V_reaction_free_energy_at_1_bar_kJ_mol": {"100 °C": -141.0, "200 °C": -137.0, "300 °C": -132.9, "400 °C": -128.6}, "paths": [{"whole_spin": "singlet", "tries": 208, "path": "The lowest found. A lower one may exist.", "stages": [{"saddle_between": "the reactants' complex and the products' complex, by descents on the potential, whose saddle is like this one", "imaginary_mode_cm-1": "1342i", "enthalpy_over_the_free_reactants_at_298_K_kJ_mol": {"ωB97M-V": 1.7, "PW6B95-D3(BJ)": 6.7, "PBE0-D3(BJ)": 0.8, "r²SCAN-D4": -9.2, "range": "15.9 kJ/mol, of values near zero", "signs": "differ"}, "of_which_zero_point_kJ_mol": -3.0, "entropy_at_298_K_J_mol_K": -177.8, "parting": ["Ta–C 2.39 Å, order 0.65", "H–O 1.20 Å, order 0.45"], "forming": ["Ta–O 2.12 Å, order 0.55", "H–C 1.43 Å, order 0.39"], "other_bonds_between_the_two": ["Ta–H 2.06 Å, order 0.14"], "charge_on_the_first_reactants_atoms_e": 0.0, "structure_Å": "Ta 0.00 0.00 0.00; C -0.91 1.73 1.36; H 0.05 2.22 1.13; H -0.97 1.74 2.46; H -1.70 2.37 0.93; C -2.37 1.11 -1.71; H -3.10 0.65 -1.02; H -2.55 0.76 -2.73; H -2.49 2.21 -1.68; O -1.06 0.77 -1.33; C 2.97 1.00 -0.28; H 3.22 0.68 0.75; H 3.21 2.07 -0.41; H 3.56 0.41 -1.00; O 1.60 0.79 -0.51; Cl 1.04 -0.58 2.08; Cl 0.25 -2.13 -0.90; C -2.06 -1.72 1.80; H -1.51 -1.56 2.74; H -3.14 -1.78 2.00; H -1.71 -2.66 1.35; O -1.81 -0.65 0.89; H -1.53 0.44 1.30"}], "lowest_complexes_found": [{"what": "the reactants' complex", "enthalpy_over_the_free_reactants_at_298_K_kJ_mol": {"ωB97M-V": -59.4, "PW6B95-D3(BJ)": -48.4, "PBE0-D3(BJ)": -46.0, "r²SCAN-D4": -48.8, "range": "13.4 kJ/mol, 26% of their mean size", "signs": "agree"}, "entropy_at_298_K_J_mol_K": -159.6, "parting": ["Ta–C 2.21 Å, order 0.97", "H–O 0.97 Å, order 0.93"], "forming": ["Ta–O 2.31 Å, order 0.34", "H–C 2.30 Å, order 0.00"], "charge_on_the_first_reactants_atoms_e": -0.2}]}], "rates": {"°C": [100, 200, 300, 400], "log10_rate_constant_cm3_per_molecule_and_s": {"ωB97M-V": [-15.8, -15.6, -15.5, -15.3], "PW6B95-D3(BJ)": [-16.3, -16.1, -15.9, -15.7], "PBE0-D3(BJ)": [-15.7, -15.5, -15.4, -15.3], "r²SCAN-D4": [-14.4, -14.5, -14.6, -14.5], "range": [1.9, 1.6, 1.3, 1.2]}, "ωB97M-V_log10_chance_per_collision": [-6.4, -6.3, -6.2, -6.1], "ωB97M-V_limited_at_300_°C_by": "a saddle", "ωB97M-V_tunnelling_factor_at_the_highest_saddle": [1.6, 1.3, 1.2, 1.1]}, "run_times": ["search over shapes, conformers and spins, with the learned potential OrbMol-v2, 4 runs (5 to 18 atoms): 9 to 100 s each on 4 vCPUs (AMD EPYC, Intel Xeon).", "ωB97X-D3(BJ) relaxations and vibrations, and single points in four functionals, in PySCF (17 atoms): 2,578 s on 8 vCPUs (AMD EPYC).", "ωB97X-D3(BJ) relaxations and vibrations, and single points in four functionals, in PySCF, 2 runs (5 to 6 atoms): 15 to 31 s each on 4 vCPUs (AMD EPYC).", "ωB97X-D3(BJ) relaxations and vibrations, and single points in four functionals, in PySCF (18 atoms): 2,397 s on 16 vCPUs (Intel Xeon).", "search for a reaction's path, with the learned potential OrbMol-v2, 2 runs (23 atoms): 638 to 736 s each on 16 vCPUs (AMD EPYC, Intel Xeon).", "ωB97X-D3(BJ) saddle search and vibrations, and single points in four functionals, in PySCF (23 atoms): 2,135 s on 16 vCPUs (Intel Xeon).", "ωB97X-D3(BJ) relaxation of a complex, its vibrations, and single points in four functionals, in PySCF (23 atoms): 3,390 s on 16 vCPUs (AMD EPYC).", "CCSD(T) in a triple-zeta basis, and MP2 in that and a quadruple-zeta one, in PySCF, 2 runs (17 to 18 atoms): 5,681 to 9,498 s each on 32 vCPUs (AMD EPYC).", "CCSD(T) in a triple-zeta basis, and MP2 in that and a quadruple-zeta one, in PySCF, 2 runs (5 to 6 atoms): 7 to 21 s each on 4 vCPUs (AMD EPYC)."]}